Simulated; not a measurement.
{"material": "Fm-3m NbN(100) on F-43m HfPdSn(100)", "family": "metals on semiconductors and insulators", "design": {"substrate": "HfPdSn", "film": "NbN", "fit": 1}, "method": "One abrupt interface between two stoichiometric slabs in vacuum, at 0 K, with the film strained to the substrate. Each crystal was relaxed beforehand in r²SCAN+rVV10 in VASP. The learned potential PET-MAD ranked its faces and endings, and with D3 chose the arrangement, and but for a ferromagnet set the film's thinning and inner displacements and each slab's far face, which DFT holds as they are. r²SCAN+rVV10 in our DFT code (PAW, 480 eV, dipole correction) relaxed up to 6 Å on each side of the interface, and the same atoms of each slab alone, for up to three pairs of endings. The values are those of the pair with the highest work of separation less what its two cuts cost in the potential. Band edges are those of the unstrained bulk crystals in HSE06, plus any spin–orbit shift from r²SCAN in VASP, lined up by the atoms' potentials in each slab's middle, and followed to the interface along any field there.", "check_against_measurements": {"summary": "The barriers were compared with published measurements on 249 pairs, whatever face was measured and with a pair's two barriers related by its measured gap, and were 0.45 eV off for electrons and 0.53 for holes (root mean square), with the largest misses on wide gaps. Their differences between two substrates under one metal beat predicting none, though for electrons only narrowly without the gaps of over 5 eV, but those between two metals on one substrate didn't: they were 0.44 eV off against 0.38, though 70% of those measured at 0.2 eV or more had the right sign. The works were compared with those of 62 pairs, mostly from liquid drops on ceramics or glass and then raised by 28% (the median by which the solid metals' calculated surface energies exceed their liquids' measured surface tensions), and were 0.76 J/m² too high on average, most of all on nitrides, SiC and diamond, and their differences were worse than predicting none (1.04 against 0.54 J/m²). The dipole is unchecked. Where two metals' barriers were calculated to differ by 0.65 eV or more, the measured difference was typically a third of that, so a ranking of metals is the calculation's, and may not hold in real contacts. The 25 electron barriers that were calculated at 0.6 eV or less, with 1.5 eV or more for holes, were 0.5 eV too low on average. About a fifth of the library was added after this comparison: most of its magnets, ordered alloys and semimetals, every crystal of over 24 atoms, and those with Pr, Nd or a noble gas. Eleven electron barriers with those metals, seven of them Cr's, were then 0.77 eV off, or 0.43 without Cr on BN, which was 2.2 eV too low. Three more were stopped unfinished.", "properties": {"electron barrier": {"bar": "missed, with an error in a change of substrate of 0.63 eV, against a bar of 0.40 and 1.31 for predicting no change", "least_change_taken_as_resolved": "0.65 eV"}, "hole barrier": {"bar": "missed, with an error in a change of substrate of 0.80 eV, against a bar of 0.40 and 1.71 for predicting no change", "least_change_taken_as_resolved": "0.8 eV"}}, "failed": {"a barrier's change between two metals on one substrate": "an error of 0.44 eV, against a bar of 0.40 and 0.38 for predicting no change", "work of separation": "an error in a change of 1.04 J/m², against a bar of 0.45 and 0.54 for predicting no change"}}, "known_limit": "Against measurements of liquid metals on crystals with a gap, this method's works of separation did worse than predicting no change. They are those of ideal, clean faces, and can be many times the measured ones, above all on diamond, SiC and nitrides. Our DFT code often warns that a k-mesh, which is shifted off Γ, lacks the crystal's symmetry. For 107 bulk crystals with that warning, the HSE06 gaps were within 0.1 eV of VASP's. Its effect on the slabs is untested.", "warnings": ["Nothing tests whether the two crystals would react, or whether this interface could be grown. Other faces, endings or oxygen contents can give very different values."], "caution": "Some of these results are doubtful; see the notes after them.", "substrate": {"formula": "HfPdSn", "space_group": "F-43m", "lattice_lengths_A": [6.301, 6.301, 6.301], "face": "(100)", "cells_in_the_ending": 2, "outer_planes_before_relaxing": "Pd, Hf₂Sn₂ at 1.6 Å", "hse06_gap_eV": 0.58, "spin_orbit_coupling_included": true, "bare_ionisation_energy_eV": 4.43, "bare_electron_affinity_eV": 3.85}, "film": {"formula": "NbN", "space_group": "Fm-3m", "lattice_lengths_A": [4.404, 4.404, 4.404], "face": "(100)", "cells_in_the_ending": 1, "outer_planes_before_relaxing": "NbN, NbN at 2.2 Å", "bare_work_function_eV": 3.06}, "fit": "4 cells of NbN(100) on 2 of HfPdSn(100), with [01-1] along [001], in 39.7 Å² and 90 atoms; the film is strained by +1.2% and +1.2% in the plane and −0.1% along its normal", "values": {"electron_barrier_eV": 0.21, "hole_barrier_eV": 0.38, "work_of_separation_J_per_m2": 1.78, "shortest_distance_across_A": 2.07, "interface_dipole_eV": -0.99}, "standard_errors": {}, "definitions": {"electron_barrier_eV": "The substrate's conduction edge less the Fermi level.", "hole_barrier_eV": "The Fermi level less the substrate's valence edge.", "work_of_separation_J_per_m2": "The energy to part the interface into two relaxed slabs, with the film still strained.", "shortest_distance_across_A": "The shortest distance between an atom of the substrate and one of the film.", "interface_dipole_eV": "How far joining raises the film's levels against the substrate's, from where a common vacuum level puts them."}, "search": ["the learned potential PET-MAD, with D3's dispersion, relaxed 32 placings, and has a work of separation of 1.86 J/m² for this one", "HfPdSn(100) is made neutral by a partly filled outer plane, and ends, before relaxing and in 2 cells of its face, in Pd, Hf₂Sn₂ at 1.6 Å", "NbN ends, before relaxing and in one cell of its face, in NbN, NbN at 2.2 Å"], "other_endings": [], "bonding": "shortest distance across 2.07 Å (N–Pd, the film's atom first); contacts within 1.17 times their covalent radii and 0.7 Å of both atoms' shortest: N–Pd 2.5 per nm² at 2.07 Å, Nb–Sn 5.0 per nm² at 3.26 Å, Nb–Hf 5.0 per nm² at 3.41–3.44 Å", "structure": {"cell_A": [[4.456, 4.456, 0.0], [-4.456, 4.456, 0.0], [0.0, 0.0, 48.0]], "symbols": "Pd Hf Sn Hf Sn Pd Pd Hf Sn Hf Sn Pd Pd Hf Sn Hf Sn Pd Pd Hf Sn Hf Sn Pd Pd Hf Sn Hf Sn Pd Pd Hf Sn Hf Sn Pd Pd Hf Sn Hf Sn Pd Nb N Nb N Nb N Nb N Nb N Nb N Nb N Nb N Nb N Nb N Nb N Nb N Nb N Nb N Nb N Nb N Nb N Nb N Nb N Nb N Nb N Nb N Nb N Nb N", "substrate_atoms": 42, "positions_from_the_learned_potential_A": [[-2.22, 4.45, 6.78], [4.44, 4.46, 8.15], [2.23, 6.5, 7.93], [0.01, 4.46, 8.16], [2.23, 2.4, 7.93], [0.0, 6.68, 9.67], [0.0, 2.23, 9.67], [2.23, 2.23, 11.22], [-0.0, 4.46, 11.24], [2.23, 6.68, 11.22], [-4.45, 4.46, 11.24], [-2.23, 4.46, 12.79], [2.23, 4.46, 12.79], [0.0, 0.0, 14.37], [-2.23, 2.23, 14.37], [0.0, 4.46, 14.37], [2.23, 2.23, 14.37], [0.0, 6.68, 15.94], [0.0, 2.23, 15.94], [2.23, 2.23, 17.52], [-0.0, 4.46, 17.52], [2.23, 6.68, 17.52], [4.46, 4.46, 17.52], [-2.23, 4.46, 19.1], [2.23, 4.46, 19.1], [0.0, 0.0, 20.67], [-2.23, 2.23, 20.67], [0.0, 4.46, 20.67], [2.23, 2.23, 20.67], [-0.0, 6.68, 22.25], [-0.0, 2.23, 22.25], [-2.22, 6.68, 23.82], [0.0, 4.45, 23.82], [2.22, 6.68, 23.82], [0.0, 0.0, 23.81], [-2.23, 4.45, 25.39], [2.22, 4.45, 25.39], [-0.0, 8.78, 26.92], [2.17, 6.68, 26.97], [-0.0, 4.57, 26.96], [-2.18, 6.68, 26.96], [-0.0, 2.2, 28.32], [2.16, 4.49, 40.95], [-0.07, 4.49, 41.22], [-0.07, 4.49, 39.02], [2.16, 4.49, 38.85], [2.15, 4.48, 36.7], [-0.08, 4.48, 36.7], [0.15, 4.34, 34.54], [2.38, 4.65, 34.54], [2.19, 4.35, 32.34], [-0.03, 4.6, 32.35], [0.05, 4.52, 30.22], [2.23, 4.5, 30.17], [-0.07, 2.26, 40.95], [2.16, 6.72, 41.22], [2.16, 6.72, 39.02], [-0.07, 2.26, 38.85], [-0.08, 2.26, 36.7], [2.15, 6.71, 36.7], [-2.09, 2.41, 34.52], [0.14, 2.09, 34.58], [-0.02, 2.39, 32.45], [2.22, 6.58, 32.29], [2.1, 6.78, 30.16], [0.01, 2.3, 30.37], [-0.07, 6.72, 40.95], [2.16, 2.26, 41.22], [2.16, 2.26, 39.02], [-0.07, 6.72, 38.85], [-0.08, 6.71, 36.7], [2.15, 2.26, 36.7], [2.35, 2.41, 34.52], [0.13, 6.56, 34.52], [-0.02, 6.81, 32.32], [-2.26, 6.58, 32.3], [-2.07, 6.77, 30.17], [0.01, 6.7, 30.07], [-2.3, 4.49, 40.95], [4.39, 4.49, 41.22], [4.39, 4.49, 39.02], [-2.3, 4.49, 38.85], [-2.31, 4.48, 36.7], [4.38, 4.48, 36.7], [-4.31, 4.33, 34.55], [-2.08, 4.65, 34.55], [-2.27, 4.35, 32.34], [-0.03, 0.15, 32.36], [0.01, 8.84, 30.26], [-2.21, 4.5, 30.19]], "relaxed_positions_A": [[-2.22, 4.45, 6.78], [4.44, 4.46, 8.15], [2.23, 6.5, 7.93], [0.01, 4.46, 8.16], [2.23, 2.4, 7.93], [0.0, 6.68, 9.67], [0.0, 2.23, 9.67], [2.23, 2.23, 11.22], [-0.0, 4.46, 11.24], [2.23, 6.68, 11.22], [-4.45, 4.46, 11.24], [-2.23, 4.46, 12.79], [2.23, 4.46, 12.79], [0.0, 0.0, 14.37], [-2.23, 2.23, 14.37], [0.0, 4.46, 14.37], [2.23, 2.23, 14.37], [0.0, 6.68, 15.94], [0.0, 2.23, 15.94], [2.23, 2.23, 17.52], [0.0, 4.46, 17.52], [2.23, 6.68, 17.52], [4.46, 4.46, 17.52], [-2.23, 4.46, 19.1], [2.23, 4.46, 19.1], [0.0, 0.0, 20.67], [-2.23, 2.23, 20.67], [0.0, 4.46, 20.67], [2.23, 2.23, 20.67], [0.0, 6.68, 22.25], [0.0, 2.23, 22.25], [-2.23, 6.68, 23.84], [0.0, 4.45, 23.81], [2.23, 6.68, 23.84], [0.0, 0.0, 23.81], [-2.22, 4.45, 25.39], [2.23, 4.46, 25.39], [0.01, 8.86, 26.93], [2.14, 6.68, 27.05], [0.0, 4.49, 26.93], [-2.12, 6.68, 27.04], [0.03, 2.23, 28.41], [2.21, 4.48, 41.06], [-0.02, 4.48, 41.33], [-0.02, 4.49, 39.14], [2.21, 4.49, 38.97], [2.2, 4.48, 36.81], [-0.03, 4.48, 36.81], [0.1, 4.36, 34.67], [2.29, 4.57, 34.6], [2.13, 4.38, 32.35], [-0.12, 4.52, 32.47], [0.11, 4.51, 30.36], [2.24, 4.54, 30.11], [-0.02, 2.26, 41.06], [2.21, 6.71, 41.33], [2.21, 6.71, 39.14], [-0.02, 2.26, 38.97], [-0.03, 2.25, 36.81], [2.2, 6.71, 36.81], [-2.38, 2.37, 34.63], [-0.15, 2.13, 34.69], [0.1, 2.32, 32.57], [2.31, 6.61, 32.43], [2.05, 6.71, 30.31], [-0.04, 2.24, 30.47], [-0.02, 6.71, 41.06], [2.21, 2.26, 41.33], [2.21, 2.26, 39.14], [-0.02, 6.71, 38.97], [-0.03, 6.71, 36.81], [2.2, 2.25, 36.81], [2.07, 2.38, 34.64], [-0.13, 6.6, 34.61], [0.06, 6.73, 32.39], [-2.17, 6.59, 32.43], [-2.16, 6.81, 30.3], [-0.07, 6.65, 30.1], [-2.25, 4.48, 41.06], [4.44, 4.48, 41.33], [4.43, 4.49, 39.14], [-2.25, 4.49, 38.97], [-2.26, 4.48, 36.81], [4.43, 4.48, 36.81], [-4.36, 4.34, 34.68], [-2.15, 4.59, 34.69], [-2.36, 4.35, 32.52], [-0.1, 0.08, 32.45], [-0.09, 8.81, 30.34], [-2.27, 4.45, 30.4]], "largest_force_eV_per_A": 0.059}, "notes_on_the_results": {"warnings": ["The slab of HfPdSn carries a field, by which its levels are put 0.12 eV higher at the interface than in its middle. The values are less sure for that.", "Alone, the slab of HfPdSn has states deep in its gap, as a face that isn't fully reconstructed does. Its bare levels, the dipole and the work may therefore be far from a real surface's."]}, "run_times": ["structure search with the learned potential PET-MAD and D3 (90 atoms): 132 s on 16 vCPUs (AMD EPYC).", "r²SCAN+rVV10 potentials and edges of a bulk crystal in our DFT code (3 atoms): 12 s on 16 vCPUs (Intel Xeon).", "HSE06 band edges of a bulk crystal in our DFT code (3 atoms): 8 s on 16 vCPUs (AMD EPYC).", "r²SCAN+rVV10 relaxation of a slab in our DFT code, 4 runs (42 to 90 atoms): 88 to 1,740 s each on 16 vCPUs (AMD EPYC, Intel Xeon).", "r²SCAN+rVV10 single point of a slab in our DFT code, 3 runs (42 to 90 atoms): 29 to 257 s each on 16 vCPUs (AMD EPYC)."]}